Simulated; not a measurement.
{"material": "I4/mmm La₂O₂Te(103) on Cmc2₁ BaZnF₄(010)", "family": "junctions of semiconductors and insulators", "design": {"substrate": "BaZnF4", "film": "La2O2Te", "fit": 1}, "method": "One abrupt interface between two stoichiometric slabs in vacuum, at 0 K, with the film strained to the substrate. Indices are on the axes of each space group's standard setting. Each crystal was relaxed beforehand in r²SCAN+rVV10 in VASP. The learned potential PET-MAD ranked its faces and endings, and with D3 chose the arrangement, and but for magnetic metals and some other magnets set the film's thinning and inner displacements and each slab's far face, which DFT holds as they are. r²SCAN+rVV10 in our DFT code (PAW, 480 eV, dipole correction) relaxed up to 6 Å on each side of the interface, and the same atoms of each slab alone, for up to three pairs of endings. The values are those of the pair with the highest work of separation less the cost of its two cuts, which is the potential's less what the bare slabs gain in DFT. Band edges are those of the unstrained bulk crystals in HSE06, plus any spin–orbit shift from r²SCAN in VASP, lined up by the atoms' potentials in each slab's middle, and followed to the interface along any field there.", "check_against_measurements": {"summary": "The valence offsets were compared with published measurements on 103 pairs, whatever face was measured, and the conduction offsets on 40, many of them derived from measured gaps. They were 0.91 and 0.93 eV off (root mean square). Half of the valence offsets were within 0.38 eV, but 19 missed by over 1 eV, and the worst by 3.9 eV. Sorted afterwards, those with a face that is said to be made neutral by a partly filled plane, or with a warning of a field, did no better than predicting no change, and those with a gap of over 6 eV were about 1.2 eV off. The work and the dipole are unchecked. About a fifth of the library was added after this comparison: most of its magnets, ordered alloys and semimetals, every crystal of over 24 atoms, and those with Pr, Nd or a noble gas.", "properties": {"valence offset": {"bar": "missed, with a mean error in a change of 0.92 eV, against a bar of 0.35 and 1.76 for predicting no change", "least_change_taken_as_resolved": "0.95 eV"}, "conduction offset": {"bar": "missed, with a mean error in a change of 0.70 eV, against a bar of 0.35 and 1.42 for predicting no change", "least_change_taken_as_resolved": "0.95 eV"}}}, "known_limit": "Our DFT code often warns that a k-mesh, which is shifted off Γ, lacks the crystal's symmetry. For 107 bulk crystals with that warning, the HSE06 gaps were within 0.1 eV of VASP's. Its effect on the slabs is untested.", "warnings": ["Nothing tests how far the two crystals would react in time, or whether this interface could be grown. Other faces, endings or oxygen contents can give very different values."], "substrate": {"formula": "BaZnF4", "space_group": "Cmc2_1", "lattice_lengths_A": [4.213, 14.326, 5.765], "face": "(010)", "cells_in_the_ending": 1, "outer_planes_before_relaxing": "F, F at 0.4 Å, Ba at 0.8 Å, ZnF at 1.7 Å", "on_the_relaxed_bare_face": "each element's outermost atom lies at a depth of 0.0 Å for F, 0.9 Å for Ba and 1.4 Å for Zn", "hse06_gap_eV": 7.17, "r2scan_rvv10_gap_without_spin_orbit_coupling_eV": 5.39, "spin_orbit_coupling_included": true, "bare_ionisation_energy_eV": 9.11, "bare_electron_affinity_eV": 1.94}, "film": {"formula": "La2O2Te", "space_group": "I4/mmm", "lattice_lengths_A": [4.113, 4.113, 13.07], "face": "(103)", "cells_in_the_ending": 1, "outer_planes_before_relaxing": "O, La₂Te at 0.7 Å, O at 1.5 Å, O at 3.0 Å", "on_the_relaxed_bare_face": "each element's outermost atom lies at a depth of 0.0 Å for O, 0.7 Å for La and 0.7 Å for Te", "note": "The lattice lengths are the unstrained crystal's, and the bare levels the strained film's.", "hse06_gap_eV": 2.62, "r2scan_rvv10_gap_without_spin_orbit_coupling_eV": 2.46, "spin_orbit_coupling_included": true, "bare_ionisation_energy_eV": 4.26, "bare_electron_affinity_eV": 1.64}, "fit": "2 cells of La₂O₂Te(103) on 3 of BaZnF₄(010), with [010] along [100], in 72.9 Å² and 178 atoms; the film is strained by +2.4% and −3.8% in the plane and +1.2% along its normal", "values": {"valence_offset_eV": 5.37, "conduction_offset_eV": 0.82, "work_of_separation_J_per_m2": 0.58, "shortest_distance_across_A": 2.59, "interface_dipole_eV": 0.52, "alignment": "staggered (type II), with the lower conduction edge in BaZnF₄ and the higher valence edge in La₂O₂Te"}, "standard_errors": {}, "definitions": {"valence_offset_eV": "The film's valence edge less the substrate's.", "conduction_offset_eV": "The film's conduction edge less the substrate's.", "work_of_separation_J_per_m2": "The energy to part the interface into two relaxed slabs, with the film still strained.", "shortest_distance_across_A": "The shortest distance between an atom of the substrate and one of the film.", "interface_dipole_eV": "How far joining raises the film's levels against the substrate's, from where a common vacuum level puts them."}, "search": ["the learned potential PET-MAD, with D3's dispersion, relaxed 32 placings, and has a work of separation of 0.78 J/m² for this one", "BaZnF₄ ends, before relaxing and in one cell of its face, in F, F at 0.4 Å, Ba at 0.8 Å, ZnF at 1.7 Å", "La₂O₂Te ends, before relaxing and in one cell of its face, in O, La₂Te at 0.7 Å, O at 1.5 Å, O at 3.0 Å"], "other_endings": [], "bonding": "shortest distance across 2.59 Å (La–F, the film's atom first); contacts within 1.17 times their covalent radii and 0.7 Å of both atoms' shortest: La–F 5.5 per nm² at 2.59–2.91 Å, O–Ba 1.4 per nm² at 2.61 Å, Te–Ba 1.4 per nm² at 3.61 Å", "structure": {"cell_A": [[4.213, 0.0, 0.0], [0.0, 17.294, 0.0], [0.0, 0.0, 56.0]], "symbols": "F F Ba Zn F F F F Zn Ba F F F F Ba Zn F F F F Zn Ba F F F F Ba Zn F F F F Zn Ba F F F F Ba Zn F F F F Zn Ba F F F F Ba Zn F F F F Zn Ba F F F F Ba Zn F F F F Zn Ba F F F F Ba Zn F F F F Zn Ba F F F F Ba Zn F F F F Zn Ba F F F F Ba Zn F F F F Zn Ba F F O La Te La O O La Te La O O La Te La O O La Te La O O La Te La O O La Te La O O La Te La O O La Te La O O La Te La O O La Te La O O La Te La O O La Te La O O La Te La O O La Te La O", "substrate_atoms": 108, "positions_from_the_learned_potential_A": [[2.1, 4.34, 7.39], [2.11, 1.53, 7.81], [4.21, 2.94, 8.33], [2.11, 5.64, 8.82], [0.0, 5.59, 9.08], [2.11, 3.82, 9.91], [2.11, 0.86, 10.57], [0.0, 2.65, 11.31], [2.11, 2.68, 11.51], [4.21, 5.75, 12.29], [2.11, 4.24, 12.68], [2.11, 1.48, 13.08], [0.0, 4.36, 14.51], [4.21, 1.35, 14.91], [2.11, 2.87, 15.3], [4.21, 5.56, 16.1], [2.11, 5.52, 16.27], [4.21, 3.7, 16.98], [0.0, 0.81, 17.78], [2.11, 2.64, 18.49], [0.0, 2.67, 18.66], [2.11, 5.75, 19.45], [4.21, 4.24, 19.84], [4.21, 1.48, 20.25], [2.11, 4.36, 21.67], [2.11, 1.35, 22.08], [0.0, 2.86, 22.41], [2.1, 5.56, 23.2], [0.01, 5.52, 23.41], [2.23, 3.91, 24.41], [2.24, 1.0, 24.88], [0.18, 2.75, 25.84], [2.25, 2.71, 26.05], [4.1, 5.69, 26.17], [2.17, 4.3, 27.23], [2.68, 1.35, 27.45], [2.1, 10.1, 7.39], [2.11, 7.29, 7.81], [4.21, 8.71, 8.33], [2.11, 11.41, 8.82], [0.0, 11.36, 9.08], [2.11, 9.59, 9.91], [2.11, 6.63, 10.57], [0.0, 8.41, 11.31], [2.11, 8.44, 11.51], [4.21, 11.52, 12.29], [2.11, 10.0, 12.68], [2.11, 7.24, 13.08], [0.0, 10.12, 14.51], [4.21, 7.12, 14.91], [2.11, 8.64, 15.3], [4.21, 11.32, 16.1], [2.11, 11.28, 16.27], [4.21, 9.46, 16.98], [0.0, 6.58, 17.78], [2.11, 8.4, 18.49], [0.0, 8.44, 18.66], [2.11, 11.52, 19.45], [4.21, 10.0, 19.84], [4.21, 7.24, 20.25], [2.11, 10.12, 21.67], [2.11, 7.12, 22.08], [4.2, 8.65, 22.4], [2.05, 11.34, 23.22], [4.16, 11.29, 23.42], [2.02, 9.65, 24.39], [2.05, 6.79, 24.73], [4.07, 8.47, 25.79], [1.97, 8.43, 25.99], [4.02, 11.34, 26.32], [1.85, 9.98, 27.23], [1.87, 6.95, 27.23], [2.1, 15.87, 7.39], [2.11, 13.06, 7.81], [4.21, 14.47, 8.33], [2.11, 17.17, 8.82], [0.0, 17.12, 9.08], [2.11, 15.35, 9.91], [2.11, 12.39, 10.57], [0.0, 14.18, 11.31], [2.11, 14.21, 11.51], [4.21, 17.28, 12.29], [2.11, 15.77, 12.68], [2.11, 13.0, 13.08], [0.0, 15.89, 14.51], [4.21, 12.88, 14.91], [2.11, 14.4, 15.3], [4.21, 17.09, 16.1], [2.11, 17.05, 16.27], [4.21, 15.22, 16.98], [0.0, 12.34, 17.78], [2.11, 14.17, 18.49], [0.0, 14.2, 18.66], [2.11, 17.28, 19.45], [4.21, 15.77, 19.84], [4.21, 13.0, 20.25], [2.11, 15.89, 21.67], [2.11, 12.88, 22.08], [0.0, 14.42, 22.38], [2.16, 17.1, 23.25], [0.05, 17.08, 23.47], [2.09, 15.29, 24.21], [2.02, 12.4, 24.92], [0.02, 14.08, 25.74], [2.11, 14.17, 25.89], [0.3, 17.16, 26.38], [2.42, 15.81, 26.84], [2.07, 13.0, 27.52], [3.47, 2.81, 48.61], [3.47, 0.59, 47.91], [3.47, 6.54, 47.94], [1.36, 3.66, 47.95], [1.37, 1.48, 47.19], [3.47, 0.2, 45.64], [1.37, 6.57, 44.99], [3.48, 3.82, 44.96], [1.37, 1.03, 44.84], [3.47, 7.45, 44.18], [1.37, 6.12, 42.67], [1.37, 3.89, 41.96], [3.48, 1.11, 41.92], [3.47, 6.97, 41.88], [3.48, 4.74, 41.17], [1.37, 3.41, 39.64], [1.37, 1.17, 38.93], [1.37, 7.04, 38.89], [3.47, 4.25, 38.85], [3.48, 2.02, 38.15], [1.37, 0.69, 36.61], [3.48, 7.11, 35.91], [1.37, 4.32, 35.86], [3.47, 1.53, 35.82], [3.48, 16.6, 35.12], [3.47, 6.64, 33.63], [3.44, 4.43, 32.9], [1.36, 1.62, 32.92], [1.36, 7.51, 32.78], [1.33, 5.26, 32.15], [3.36, 4.02, 30.6], [3.25, 1.79, 29.85], [1.16, 16.23, 29.91], [1.32, 4.83, 29.82], [1.14, 2.61, 29.36], [1.37, 11.46, 48.61], [1.36, 9.24, 47.91], [1.36, 15.18, 47.94], [3.46, 12.31, 47.95], [3.47, 10.13, 47.19], [1.37, 8.85, 45.64], [3.47, 15.22, 44.99], [1.37, 12.46, 44.96], [3.47, 9.67, 44.84], [1.37, 16.1, 44.18], [3.47, 14.77, 42.67], [3.48, 12.54, 41.96], [1.37, 9.75, 41.92], [1.37, 15.61, 41.88], [1.37, 13.39, 41.17], [3.47, 12.05, 39.64], [3.48, 9.82, 38.93], [3.48, 15.69, 38.89], [1.37, 12.9, 38.85], [1.37, 10.67, 38.15], [3.47, 9.34, 36.61], [1.37, 15.75, 35.91], [3.48, 12.97, 35.86], [1.37, 10.18, 35.82], [1.37, 7.95, 35.12], [1.38, 15.26, 33.61], [1.4, 13.05, 32.82], [3.49, 10.29, 32.86], [3.48, 16.13, 32.79], [3.51, 13.89, 32.07], [1.49, 12.57, 30.53], [1.61, 10.37, 29.73], [3.62, 7.58, 29.92], [3.54, 13.47, 29.73], [3.74, 11.22, 29.04]], "relaxed_positions_A": [[2.1, 4.34, 7.39], [2.11, 1.53, 7.81], [4.21, 2.94, 8.33], [2.11, 5.64, 8.82], [0.0, 5.59, 9.08], [2.11, 3.82, 9.91], [2.11, 0.86, 10.57], [0.0, 2.65, 11.31], [2.11, 2.68, 11.51], [4.21, 5.75, 12.29], [2.11, 4.24, 12.68], [2.11, 1.48, 13.08], [0.0, 4.36, 14.51], [4.21, 1.35, 14.91], [2.11, 2.87, 15.3], [4.21, 5.56, 16.1], [2.11, 5.52, 16.27], [4.21, 3.7, 16.98], [0.0, 0.81, 17.78], [2.11, 2.64, 18.49], [0.0, 2.67, 18.66], [2.11, 5.75, 19.45], [4.21, 4.24, 19.84], [4.21, 1.48, 20.25], [2.11, 4.36, 21.67], [2.11, 1.35, 22.08], [0.01, 2.83, 22.53], [2.1, 5.55, 23.21], [0.0, 5.52, 23.4], [2.21, 3.85, 24.32], [2.22, 1.02, 24.84], [0.15, 2.78, 25.74], [2.23, 2.74, 26.03], [4.1, 5.76, 26.26], [2.09, 4.35, 27.14], [2.65, 1.39, 27.4], [2.1, 10.1, 7.39], [2.11, 7.29, 7.81], [4.21, 8.71, 8.33], [2.11, 11.41, 8.82], [0.0, 11.36, 9.08], [2.11, 9.59, 9.91], [2.11, 6.63, 10.57], [0.0, 8.41, 11.31], [2.11, 8.44, 11.51], [4.21, 11.52, 12.29], [2.11, 10.0, 12.68], [2.11, 7.24, 13.08], [0.0, 10.12, 14.51], [4.21, 7.12, 14.91], [2.11, 8.64, 15.3], [4.21, 11.32, 16.1], [2.11, 11.28, 16.27], [4.21, 9.46, 16.98], [0.0, 6.58, 17.78], [2.11, 8.4, 18.49], [0.0, 8.44, 18.66], [2.11, 11.52, 19.45], [4.21, 10.0, 19.84], [4.21, 7.24, 20.25], [2.11, 10.12, 21.67], [2.11, 7.12, 22.08], [4.2, 8.62, 22.5], [2.06, 11.33, 23.23], [4.17, 11.29, 23.37], [2.03, 9.6, 24.29], [2.05, 6.79, 24.72], [4.08, 8.5, 25.67], [1.98, 8.47, 25.95], [4.04, 11.4, 26.4], [1.87, 10.01, 27.16], [1.9, 7.02, 27.19], [2.1, 15.87, 7.39], [2.11, 13.06, 7.81], [4.21, 14.47, 8.33], [2.11, 17.17, 8.82], [0.0, 17.12, 9.08], [2.11, 15.35, 9.91], [2.11, 12.39, 10.57], [0.0, 14.18, 11.31], [2.11, 14.21, 11.51], [4.21, 17.28, 12.29], [2.11, 15.77, 12.68], [2.11, 13.0, 13.08], [0.0, 15.89, 14.51], [4.21, 12.88, 14.91], [2.11, 14.4, 15.3], [4.21, 17.09, 16.1], [2.11, 17.05, 16.27], [4.21, 15.22, 16.98], [0.0, 12.34, 17.78], [2.11, 14.17, 18.49], [0.0, 14.2, 18.66], [2.11, 17.28, 19.45], [4.21, 15.77, 19.84], [4.21, 13.0, 20.25], [2.11, 15.89, 21.67], [2.11, 12.88, 22.08], [0.0, 14.4, 22.48], [2.16, 17.09, 23.27], [0.04, 17.07, 23.44], [2.09, 15.24, 24.13], [2.04, 12.38, 24.9], [0.03, 14.07, 25.62], [2.11, 14.17, 25.86], [0.35, 17.24, 26.5], [2.46, 15.85, 26.7], [2.07, 13.03, 27.46], [3.46, 2.88, 48.65], [3.46, 0.67, 47.94], [3.46, 6.61, 47.97], [1.35, 3.73, 47.98], [1.35, 1.55, 47.22], [3.46, 0.27, 45.67], [1.36, 6.64, 45.02], [3.47, 3.89, 44.99], [1.36, 1.1, 44.88], [3.46, 7.52, 44.21], [1.36, 6.19, 42.7], [1.36, 3.96, 41.99], [3.47, 1.18, 41.95], [3.46, 7.04, 41.91], [3.46, 4.81, 41.2], [1.36, 3.48, 39.67], [1.36, 1.25, 38.96], [1.36, 7.11, 38.92], [3.46, 4.32, 38.88], [3.46, 2.09, 38.18], [1.36, 0.76, 36.65], [3.47, 7.18, 35.94], [1.36, 4.39, 35.89], [3.46, 1.6, 35.86], [3.46, 16.67, 35.15], [3.45, 6.68, 33.64], [3.42, 4.44, 32.96], [1.35, 1.64, 32.89], [1.34, 7.53, 32.82], [1.31, 5.27, 32.18], [3.35, 3.98, 30.62], [3.23, 1.77, 29.89], [1.18, 16.22, 29.86], [1.29, 4.82, 29.89], [1.11, 2.6, 29.28], [1.36, 11.53, 48.65], [1.35, 9.31, 47.94], [1.35, 15.25, 47.97], [3.45, 12.38, 47.98], [3.46, 10.2, 47.22], [1.36, 8.92, 45.67], [3.46, 15.29, 45.02], [1.36, 12.53, 44.99], [3.46, 9.75, 44.88], [1.36, 16.17, 44.21], [3.46, 14.84, 42.7], [3.47, 12.61, 41.99], [1.36, 9.83, 41.95], [1.36, 15.69, 41.91], [1.36, 13.46, 41.2], [3.46, 12.12, 39.67], [3.47, 9.89, 38.96], [3.47, 15.76, 38.92], [1.36, 12.97, 38.88], [1.36, 10.74, 38.18], [3.46, 9.41, 36.65], [1.36, 15.82, 35.94], [3.47, 13.04, 35.89], [1.36, 10.25, 35.86], [1.36, 8.02, 35.15], [1.37, 15.29, 33.61], [1.41, 13.06, 32.88], [3.48, 10.3, 32.81], [3.48, 16.16, 32.83], [3.51, 13.9, 32.08], [1.48, 12.55, 30.53], [1.6, 10.34, 29.75], [3.62, 7.57, 29.88], [3.54, 13.46, 29.79], [3.74, 11.22, 28.98]], "largest_force_eV_per_A": 0.061}, "run_times": ["structure search with the learned potential PET-MAD and D3 (178 atoms): 220 s on 16 vCPUs (Intel Xeon).", "r²SCAN+rVV10 potentials and edges of a bulk crystal in our DFT code, 2 runs (5 to 12 atoms): 6 s each on 16 vCPUs (AMD EPYC).", "HSE06 band edges of a bulk crystal in our DFT code, 2 runs (5 to 12 atoms): 17 to 31 s each on 16 vCPUs (Intel Xeon).", "r²SCAN+rVV10 relaxation of a slab in our DFT code, 3 runs (70 to 178 atoms): 143 to 1,388 s each on 16 vCPUs (Intel Xeon).", "r²SCAN+rVV10 single point of a slab in our DFT code, 3 runs (70 to 178 atoms): 123 to 782 s each on 16 vCPUs (Intel Xeon)."]}